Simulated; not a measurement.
{"series": "Diffusion of V along grain boundaries of Mo (bcc)", "what_changes": "the boundary", "about": "These values are gathered from the members' own records, and the series may have further members that aren't given here. A pair of members is compared in the methods that have both. The methods disagree on it if two put it in opposite orders, each by more than any stated margin, and it's otherwise too close to tell if one is within that margin. Signs are counted likewise. A percentage is null where the mean size is within the margin. Agreement between methods doesn't show that they're right.", "quantities": [{"quantity": "activation energy in the easiest direction, in eV", "methods_and_checks": ["r²SCAN forms and saddles in the DFT code, from a learned potential's search, with the other methods as single points on those structures, scaled to their own lattices. They're at 0 K, with one defect in a small periodic cell. Each activation energy counts from the lowest state in its own cell, so a boundary that binds the mover can have a higher one than the crystal and still carry more. H, B, C, N and O were made to travel only as interstitials. This sort missed its lab check, of activation energies in metals. Differences between guests in one metal were off by 0.41 eV, or 148% of their measured size. Differences between metals' self-diffusion were off by 0.50 eV, or 54% of their measured size. Most guests' measurements are of the triple product, which includes segregation, and were compared with the route's top over the guest in the perfect crystal. The median of three of our higher-energy boundaries stood for a polycrystal. Each was taken in its easiest direction, though a real polycrystal needs the harder ones too."], "members": [{"member": "Σ3 (112)[1-10] symmetric tilt boundary", "r²SCAN": 4.02, "PBEsol": 3.95, "RPBE": 3.65}, {"member": "Σ5 (310)[001] symmetric tilt boundary", "r²SCAN": 2.58, "PBEsol": 2.45, "RPBE": 2.42}, {"member": "Σ3 (111)[1-10] symmetric tilt boundary", "r²SCAN": 2.13, "PBEsol": 2.04, "RPBE": 1.89}, {"member": "Σ9 (114)[1-10] symmetric tilt boundary", "r²SCAN": 1.78, "PBEsol": 1.75, "RPBE": 1.71}, {"member": "Σ5 (210)[001] symmetric tilt boundary", "r²SCAN": 2.04, "PBEsol": 2.04, "RPBE": 1.96}], "agreement": {"margin": 0.05, "all methods": {"on_each_member's_sign": {"agree": 5, "disagree": 0}, "on_each_pair's_order": {"agree": 9, "disagree": 1}}, "PBEsol against r²SCAN": {"on_each_member's_sign": {"agree": 5, "disagree": 0}, "on_each_pair's_order": {"agree": 9, "disagree": 0, "too_close_to_tell": 1}, "mean_difference": -0.064, "mean_absolute_difference_as_percent_of_the_mean_size": 2.5, "mean_absolute_difference_in_changes_between_members_as_percent_of_their_mean_size": 6.4}, "RPBE against r²SCAN": {"on_each_member's_sign": {"agree": 5, "disagree": 0}, "on_each_pair's_order": {"agree": 9, "disagree": 1}, "mean_difference": -0.184, "mean_absolute_difference_as_percent_of_the_mean_size": 7.3, "mean_absolute_difference_in_changes_between_members_as_percent_of_their_mean_size": 15.1}}}, {"quantity": "segregation energy of the lowest state, in eV (negative where it's bound)", "methods_and_checks": ["r²SCAN forms and saddles in the DFT code, from a learned potential's search, with the other methods as single points on those structures, scaled to their own lattices. They're at 0 K, with one defect in a small periodic cell. Each activation energy counts from the lowest state in its own cell, so a boundary that binds the mover can have a higher one than the crystal and still carry more. H, B, C, N and O were made to travel only as interstitials. This sort missed its lab check, of activation energies in metals. Differences between guests in one metal were off by 0.41 eV, or 148% of their measured size. Differences between metals' self-diffusion were off by 0.50 eV, or 54% of their measured size. Most guests' measurements are of the triple product, which includes segregation, and were compared with the route's top over the guest in the perfect crystal. The median of three of our higher-energy boundaries stood for a polycrystal. Each was taken in its easiest direction, though a real polycrystal needs the harder ones too."], "members": [{"member": "Σ3 (112)[1-10] symmetric tilt boundary", "r²SCAN": 0.06, "PBEsol": 0.05, "RPBE": 0.05}, {"member": "Σ5 (310)[001] symmetric tilt boundary", "r²SCAN": 0.04, "PBEsol": 0.04, "RPBE": 0.04}, {"member": "Σ3 (111)[1-10] symmetric tilt boundary", "r²SCAN": -0.01, "PBEsol": 0.01, "RPBE": 0.04}, {"member": "Σ9 (114)[1-10] symmetric tilt boundary", "r²SCAN": -0.11, "PBEsol": -0.12, "RPBE": -0.06}, {"member": "Σ5 (210)[001] symmetric tilt boundary", "r²SCAN": -0.02, "PBEsol": 0.0, "RPBE": 0.01}], "agreement": {"margin": 0.05, "all methods": {"on_each_member's_sign": {"agree": 1, "disagree": 0, "too_close_to_tell": 4}, "on_each_pair's_order": {"agree": 4, "disagree": 0, "too_close_to_tell": 6}}, "PBEsol against r²SCAN": {"on_each_member's_sign": {"agree": 1, "disagree": 0, "too_close_to_tell": 4}, "on_each_pair's_order": {"agree": 4, "disagree": 0, "too_close_to_tell": 6}, "mean_difference": 0.004, "mean_absolute_difference_as_percent_of_the_mean_size": null, "mean_absolute_difference_in_changes_between_members_as_percent_of_their_mean_size": 22.5}, "RPBE against r²SCAN": {"on_each_member's_sign": {"agree": 1, "disagree": 0, "too_close_to_tell": 4}, "on_each_pair's_order": {"agree": 4, "disagree": 0, "too_close_to_tell": 6}, "mean_difference": 0.024, "mean_absolute_difference_as_percent_of_the_mean_size": null, "mean_absolute_difference_in_changes_between_members_as_percent_of_their_mean_size": 42.5}}}, {"quantity": "activation energy in the easiest direction less the perfect crystal's, in eV", "methods_and_checks": ["r²SCAN forms and saddles in the DFT code, from a learned potential's search, with the other methods as single points on those structures, scaled to their own lattices. They're at 0 K, with one defect in a small periodic cell. Each activation energy counts from the lowest state in its own cell, so a boundary that binds the mover can have a higher one than the crystal and still carry more. H, B, C, N and O were made to travel only as interstitials. This sort missed its lab check, of activation energies in metals. Differences between guests in one metal were off by 0.41 eV, or 148% of their measured size. Differences between metals' self-diffusion were off by 0.50 eV, or 54% of their measured size. Most guests' measurements are of the triple product, which includes segregation, and were compared with the route's top over the guest in the perfect crystal. The median of three of our higher-energy boundaries stood for a polycrystal. Each was taken in its easiest direction, though a real polycrystal needs the harder ones too."], "members": [{"member": "Σ3 (112)[1-10] symmetric tilt boundary", "r²SCAN": -0.56, "PBEsol": -0.45, "RPBE": -0.44}, {"member": "Σ5 (310)[001] symmetric tilt boundary", "r²SCAN": -2.0, "PBEsol": -1.95, "RPBE": -1.67}, {"member": "Σ3 (111)[1-10] symmetric tilt boundary", "r²SCAN": -2.45, "PBEsol": -2.35, "RPBE": -2.2}, {"member": "Σ9 (114)[1-10] symmetric tilt boundary", "r²SCAN": -2.8, "PBEsol": -2.65, "RPBE": -2.38}, {"member": "Σ5 (210)[001] symmetric tilt boundary", "r²SCAN": -2.54, "PBEsol": -2.36, "RPBE": -2.14}], "agreement": {"margin": 0.05, "all methods": {"on_each_member's_sign": {"agree": 5, "disagree": 0}, "on_each_pair's_order": {"agree": 9, "disagree": 1}}, "PBEsol against r²SCAN": {"on_each_member's_sign": {"agree": 5, "disagree": 0}, "on_each_pair's_order": {"agree": 9, "disagree": 0, "too_close_to_tell": 1}, "mean_difference": 0.118, "mean_absolute_difference_as_percent_of_the_mean_size": 5.7, "mean_absolute_difference_in_changes_between_members_as_percent_of_their_mean_size": 6.2}, "RPBE against r²SCAN": {"on_each_member's_sign": {"agree": 5, "disagree": 0}, "on_each_pair's_order": {"agree": 9, "disagree": 1}, "mean_difference": 0.304, "mean_absolute_difference_as_percent_of_the_mean_size": 14.7, "mean_absolute_difference_in_changes_between_members_as_percent_of_their_mean_size": 14.9}}}, {"quantity": "activation energy of that mover's dilute flux in the easiest direction less the perfect crystal's, in eV (with the segregation energy counted)", "methods_and_checks": ["r²SCAN forms and saddles in the DFT code, from a learned potential's search, with the other methods as single points on those structures, scaled to their own lattices. They're at 0 K, with one defect in a small periodic cell. Each activation energy counts from the lowest state in its own cell, so a boundary that binds the mover can have a higher one than the crystal and still carry more. H, B, C, N and O were made to travel only as interstitials. This sort missed its lab check, of activation energies in metals. Differences between guests in one metal were off by 0.41 eV, or 148% of their measured size. Differences between metals' self-diffusion were off by 0.50 eV, or 54% of their measured size. Most guests' measurements are of the triple product, which includes segregation, and were compared with the route's top over the guest in the perfect crystal. The median of three of our higher-energy boundaries stood for a polycrystal. Each was taken in its easiest direction, though a real polycrystal needs the harder ones too."], "members": [{"member": "Σ3 (112)[1-10] symmetric tilt boundary", "r²SCAN": -0.5, "PBEsol": -0.4, "RPBE": -0.39}, {"member": "Σ5 (310)[001] symmetric tilt boundary", "r²SCAN": -1.96, "PBEsol": -1.91, "RPBE": -1.64}, {"member": "Σ3 (111)[1-10] symmetric tilt boundary", "r²SCAN": -2.46, "PBEsol": -2.35, "RPBE": -2.16}, {"member": "Σ9 (114)[1-10] symmetric tilt boundary", "r²SCAN": -2.92, "PBEsol": -2.77, "RPBE": -2.45}, {"member": "Σ5 (210)[001] symmetric tilt boundary", "r²SCAN": -2.56, "PBEsol": -2.36, "RPBE": -2.13}], "agreement": {"margin": 0.05, "all methods": {"on_each_member's_sign": {"agree": 5, "disagree": 0}, "on_each_pair's_order": {"agree": 9, "disagree": 0, "too_close_to_tell": 1}}, "PBEsol against r²SCAN": {"on_each_member's_sign": {"agree": 5, "disagree": 0}, "on_each_pair's_order": {"agree": 9, "disagree": 0, "too_close_to_tell": 1}, "mean_difference": 0.122, "mean_absolute_difference_as_percent_of_the_mean_size": 5.9, "mean_absolute_difference_in_changes_between_members_as_percent_of_their_mean_size": 6.4}, "RPBE against r²SCAN": {"on_each_member's_sign": {"agree": 5, "disagree": 0}, "on_each_pair's_order": {"agree": 9, "disagree": 0, "too_close_to_tell": 1}, "mean_difference": 0.326, "mean_absolute_difference_as_percent_of_the_mean_size": 15.7, "mean_absolute_difference_in_changes_between_members_as_percent_of_their_mean_size": 15.6}}}]}